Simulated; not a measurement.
{"formula": "Hf2AuGa3", "space_group": "Cm", "property": "plasma frequency and Fermi velocity", "method": {"name": "r²SCAN", "program": "The DFT code and BoltzTraP2 26.3.1", "known_error": "In our tests on 28 metals, its plasma frequencies missed the measured ones by 13% in the median and were mostly too high, most of all in the magnets Fe and FeSn, at 1.7 and 2.6 times the measured."}, "notes": ["BoltzTraP2 interpolated the bands from 557 irreducible k-points. The sums over the Fermi surface are at 300 K, without spin–orbit coupling. The plasma frequency is Drude's, unscreened. All electrons are taken to have one mean free path λ, which isn't calculated. Correlations that make electrons heavier are left out."], "structure": {"cell": {"a": 10.115, "b": 4.107, "c": 6.583, "beta": 129.95}, "sites": [["Hf", "2a", 0, 0, 0], ["Hf", "2a", 0.1195, 0, 0.625], ["Au", "2a", 0.3957, 0, 0.214], ["Ga", "2a", 0.3993, 0, 0.6159], ["Ga", "2a", 0.7126, 0, 0.4268], ["Ga", "2a", 0.7124, 0, 0.013]], "relaxed_in": "r²SCAN", "starting_structure": "a guess, made by putting other elements into another crystal's structure, and relaxing or resizing it with learned potentials"}, "values": {"plasma_frequency_eV": 3.56, "rms_fermi_velocity_1e5_m_per_s": 4.64, "resistivity_times_mean_free_path_1e-16_ohm_m2": 18.7, "lowest_plasma_frequency_eV": 3.19, "highest_plasma_frequency_eV": 4.01, "resistivity_times_mean_free_path_along_best_axis_1e-16_ohm_m2": 15.5, "resistivity_times_mean_free_path_along_worst_axis_1e-16_ohm_m2": 22.1}, "ground_state": {"method": "r²SCAN", "program": "dft", "energy_above_hull_meV_per_atom": 30, "magnetic_order": "none"}, "notes_on_the_results": {"notes": ["The plasma frequency is 4.01 eV at 6° from c, 3.41 at 6° from the normal to the bc plane and 3.19 along b, with a root mean square of 3.56. On their own k-mesh, these sums have 0.39 states per eV and atom at the Fermi level.", "The resistivity times λ is 15.5 × 10⁻¹⁶ Ω m² at 6° from c, 19.7 at 6° from the normal to the bc plane and 22.1 along b, with a harmonic mean of 18.7."]}, "run_times": {"this_property": ["r²SCAN single point with band energies (6 atoms, 450 k-points, bands at 202 k-points): 40 s on 4 vCPUs (AMD EPYC).", "r²SCAN single point with band energies, 2 runs (6 atoms, 450 k-points): 17 s (bands at 320 k-points) and 18 s (bands at 557 k-points) on 16 vCPUs (AMD EPYC).", "BoltzTraP2, band interpolation and Boltzmann transport, 2 runs (6 atoms, 4 bands): 5 s (202 irreducible k-points) and 6 s (557 irreducible k-points) on 4 vCPUs (AMD EPYC).", "Together these used 13 vCPU-minutes."]}}